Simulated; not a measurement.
{"property": "nucleation of a metal on a surface: a small cluster, flat against heaped", "metal": "W", "atoms": 2, "substrate": "bare GaN(10-10)", "series": ["W clusters on bare GaN(10-10), by the number of atoms", "Clusters of 2 atoms on bare GaN(10-10), by the metal", "Clusters of 2 W atoms, by the substrate"], "slab": "The slab was cut from the bulk crystal, with 4 bilayers and a bare, relaxed back. The lowest 2 are held. Its cell has 96 atoms.", "method": "Plane-wave PAW DFT, with a dipole correction, a 2×2 k-mesh and 0.03 eV of Gaussian smearing, from which the energies are extrapolated to none. r²SCAN+rVV10 (cutoff 510 eV) chose the structures. PBEsol (510 eV) and rev-vdW-DF2 (510 eV) relaxed those again wherever they give a value, with no wider search. All are on r²SCAN+rVV10's lattice. HSE06+D3(BJ) (510 eV) gives single points on r²SCAN+rVV10's structures. In the DFT code each final energy had a search for lower electronic states with collinear spins, which doesn't try every magnetic order. There is no spin–orbit, zero-point or thermal term, and no vibrations were calculated. The free atom is in each method's lowest state, which needn't be the real atom's.", "search": "The learned potentials PET-MAD-S v1.6.0 and PET-OMat-S v1.0.0 (with D3) and a third one relaxed 350 random, grown and altered starts, and any that split or came within 4.3 Å of its periodic image was dropped. r²SCAN+rVV10 at 450 eV on a 1×1 k-mesh shifted off Γ began to relax 14 of their low structures, and went on with 3, of which 3 had the full settings. A potential also chose some of the relaxations' steps, but every structure here ends on DFT's own forces (at most 0.06 eV/Å, or 0.08 in the other relaxed methods).", "definitions": "A cluster is heaped if an atom sits on top of others, or stands over 1.2 Å above one and clearly further from the slab, so an upright one counts. Any other is called flat, and can be tilted, puckered or even three-dimensional. Either may be a saddle. One under which a bond of the slab has parted counts apart, as reacted. Reactions, alloying and defects weren't searched for. But for their difference, the energies are of the lower of flat and heaped, and a positive binding is a gain.", "known_errors": "This method missed our own marks against measurements. In r²SCAN+rVV10, dimers' binding on metals had a median error of 47% (0.09 eV; always guessing the measured median gives 34%), too strong in 6 of 14, with the right sign in 10 of 11 changes over 0.1 eV. Lone atoms' binding, nearly all on metals, had a median error of 26% (0.53 eV; always guessing the measured median gives 15%), too strong in 21 of 26, with the right sign in 48 of 62 changes over 0.1 eV. Whether the flat cluster of six is the lower gave the observed wetting in 50 of 59 pairs, and wrongly said 'wets' in 9 and 'does not wet' in 0, while guessing that metals alone are wetted gets 50. No nitride, silica or passivated face was among these. A search of twice the effort from another seed, on 25 random pairs of this sort, ended over 0.1 eV lower for 8 of 129 structures and as much higher for 1 (by at most 1.2 eV, or 11% of that one's binding against free atoms). It found 6 forms that the first hadn't, and missed 3. With a denser mesh (and a metal one layer thicker) or a wider sheet, the binding per atom of 12 clusters of four against free atoms moved by at most 0.09 eV (2%). Heaped less flat moved by at most 0.11 eV (10% of its mean size), but for one case whose new search missed the lowest heap, by 2.0 eV.", "doubts": ["Some of these results are doubtful; see the notes after them."], "energies_eV": {"heaped less flat, for the whole cluster (positive if flat is lower)": {"r²SCAN+rVV10": 2.39, "PBEsol": 2.4, "rev-vdW-DF2": 2.38, "HSE06+D3(BJ)": 2.44}, "binding per atom, against lone adatoms": {"r²SCAN+rVV10": 0.76, "PBEsol": 0.75, "rev-vdW-DF2": 0.62, "HSE06+D3(BJ)": 0.8}, "binding of the last atom, against a lone adatom": {"r²SCAN+rVV10": 1.52, "PBEsol": 1.5, "rev-vdW-DF2": 1.25, "HSE06+D3(BJ)": 1.6}, "energy per atom over the bulk metal": {"r²SCAN+rVV10": 3.4, "PBEsol": 3.47, "rev-vdW-DF2": 3.15}, "binding per atom, against free atoms": {"r²SCAN+rVV10": 4.96, "PBEsol": 5.68, "rev-vdW-DF2": 5.58, "HSE06+D3(BJ)": 4.88}}, "agreement_on_the_sign": {"heaped less flat, for the whole cluster (positive if flat is lower)": "all 4 methods agree", "binding per atom, against lone adatoms": "all 4 methods agree"}, "reacted_over_the_lowest_intact_in_r²SCAN+rVV10_eV": -0.24, "structures_in_r²SCAN+rVV10": {"surface_cell_ang": [[10.85, 0.0], [-4.94, 9.09]], "flat": {"shape": "a line", "raised_atoms": 0, "distances_between_neighbours_ang": [2.26], "each_atom's_nearest_in_the_slab_ang": ["N 1.99", "N 1.99"], "heights_over_the_clean_slab's_highest_atom_but_H_ang": [1.66, 1.66], "largest_move_of_a_slab_atom_but_H_ang": 0.45, "bader_charge_e": 0.89, "atoms'_Hirshfeld_moments_muB": [1.0, -1.0], "moment_of_the_cell_muB": 0.0, "highest_filled_and_lowest_empty_level_on_the_mesh_from_the_vacuum_eV": [-4.55, -3.34], "binding_within_the_cluster_lifted_off_and_frozen_eV": 3.58, "binding_of_that_frozen_cluster_to_the_slab_eV": 6.33, "distance_to_its_periodic_image_ang": 8.9, "atoms_from_its_middle_ang": ["W -0.99 -0.54 0.00", "W 0.99 0.54 0.00"], "nearest_slab_atoms_ang": ["N 1.90 -0.24 -1.59", "N -0.83 -1.72 -1.59", "Ga -2.37 1.16 -1.48", "Ga 0.32 2.62 -1.48", "Ga 0.18 -0.34 -2.63", "N -0.72 1.32 -2.65", "Ga 3.06 1.16 -2.49", "Ga -2.64 -1.93 -2.49"]}, "heaped": {"shape": "a line", "raised_atoms": 1, "distances_between_neighbours_ang": [2.26], "each_atom's_nearest_in_the_slab_ang": ["N 1.95, N 2.10", "N 3.63"], "heights_over_the_clean_slab's_highest_atom_but_H_ang": [1.34, 3.49], "largest_move_of_a_slab_atom_but_H_ang": 0.61, "bader_charge_e": 0.86, "atoms'_Hirshfeld_moments_muB": [-0.4, 2.9], "moment_of_the_cell_muB": 2.0, "highest_filled_and_lowest_empty_level_on_the_mesh_from_the_vacuum_eV": [-4.44, -3.69], "binding_within_the_cluster_lifted_off_and_frozen_eV": 3.58, "binding_of_that_frozen_cluster_to_the_slab_eV": 3.95, "distance_to_its_periodic_image_ang": 9.9, "atoms_from_its_middle_ang": ["W 0.05 -0.34 -1.08", "W -0.05 0.34 1.08"], "nearest_slab_atoms_ang": ["N 1.01 0.77 -2.37", "N -1.55 -0.77 -2.37", "Ga 2.15 -1.23 -2.19", "Ga -0.59 0.53 -3.48", "Ga -0.64 -2.56 -2.41", "N 1.02 -2.38 -3.38"]}, "reacted": {"shape": "a line", "distances_between_neighbours_ang": [2.29], "each_atom's_nearest_in_the_slab_ang": ["N 1.86", "N 1.86"], "heights_over_the_clean_slab's_highest_atom_but_H_ang": [1.76, 1.76], "slab_bonds_parted": {"Ga–N": 2}, "largest_move_of_a_slab_atom_but_H_ang": 0.83, "bader_charge_e": 1.14, "atoms'_Hirshfeld_moments_muB": [0.9, -0.9], "moment_of_the_cell_muB": 0.0, "highest_filled_and_lowest_empty_level_on_the_mesh_from_the_vacuum_eV": [-4.14, -3.59], "distance_to_its_periodic_image_ang": 8.9, "atoms_from_its_middle_ang": ["W -1.01 -0.55 0.00", "W 1.01 0.55 0.00"], "nearest_slab_atoms_ang": ["N -1.71 -0.03 -1.64", "N 0.95 1.41 -1.64", "Ga -0.40 -2.48 -1.50", "Ga 2.30 -1.02 -1.50", "Ga -0.57 1.05 -2.71"]}}, "states_in_HSE06+D3(BJ)": {"flat": {"moment_of_the_cell_muB": 0.0, "highest_filled_and_lowest_empty_level_on_the_mesh_from_the_vacuum_eV": [-4.78, -2.85]}, "heaped": {"moment_of_the_cell_muB": 2.0, "highest_filled_and_lowest_empty_level_on_the_mesh_from_the_vacuum_eV": [-4.72, -3.36]}, "clean slab": {"band_edges_from_the_vacuum_on_a_2x2_mesh_through_Gamma_eV": [-6.27, -3.46]}, "D3's_part_of_heaped_less_flat_which_can_jump_with_coordination_eV": 0.24}, "lone_adatom": {"binding_against_the_free_atom_eV": {"r²SCAN+rVV10": 4.2, "PBEsol": 4.93, "rev-vdW-DF2": 4.96, "HSE06+D3(BJ)": 4.08}, "in_r²SCAN+rVV10": {"each_atom's_nearest_in_the_slab_ang": ["N 1.91, N 1.91"], "heights_over_the_clean_slab's_highest_atom_but_H_ang": [1.18], "largest_move_of_a_slab_atom_but_H_ang": 0.72, "bader_charge_e": 1.19, "atoms'_Hirshfeld_moments_muB": [1.8], "moment_of_the_cell_muB": 2.0, "highest_filled_and_lowest_empty_level_on_the_mesh_from_the_vacuum_eV": [-4.6, -4.08]}}, "free_atom's_unpaired_electrons": {"r²SCAN+rVV10": 6.0, "PBEsol": 6.0, "rev-vdW-DF2": 6.0, "HSE06+D3(BJ)": 6.0}, "bulk_metal_cohesive_energy_eV": {"r²SCAN+rVV10": 8.35, "PBEsol": 9.14, "rev-vdW-DF2": 8.73}, "clean_slab_in_r²SCAN+rVV10": {"band_edges_from_the_vacuum_on_a_2x2_mesh_through_Gamma_eV": [-5.87, -3.91]}, "notes_on_the_results": {"doubts": ["The lone adatom is only metastable. A separate search found one that stretches or opens a bond of the surface, and is more strongly bound by 0.66 eV in rev-vdW-DF2 (12% of its binding), 0.55 eV in PBEsol (10% of its binding) and 1.21 eV in r²SCAN+rVV10 (22% of its binding).", "With 2 W a reacted structure lies lower in r²SCAN+rVV10, so the intact ones that the energies use are only metastable."]}, "run_times": ["relaxations with a learned potential, and not DFT, 5 runs (97 to 98 atoms): 1 to 12 s each on one shared H100.", "search for a cluster's structures on the learned potential PET-MAD-S v1.6.0, 2 runs (97 to 98 atoms): 303 to 818 s each on 8 vCPUs (AMD EPYC).", "search for a cluster's structures on the learned potential PET-OMat-S v1.0.0, 2 runs (97 to 98 atoms): 189 to 532 s each on 8 vCPUs (AMD EPYC, Intel Xeon).", "r²SCAN+rVV10 points of a first look at a cluster, in the DFT code, 11 runs (97 to 98 atoms): 122 to 427 s each on 8 vCPUs (AMD EPYC, Intel Xeon).", "r²SCAN+rVV10 points of a first look at a cluster (first steps chosen on PET-MAD-S v1.6.0, corrected to them), in the DFT code, 4 runs (97 to 98 atoms): 197 to 282 s each on 8 vCPUs (AMD EPYC, Intel Xeon).", "r²SCAN+rVV10 points of a first look at a cluster (first steps chosen on PET-OMat-S v1.0.0, corrected to them), in the DFT code, 6 runs (97 to 98 atoms): 144 to 466 s each on 8 vCPUs (AMD EPYC, Intel Xeon).", "r²SCAN+rVV10 points that relax a cluster (first steps chosen on PET-OMat-S v1.0.0, corrected to them), in the DFT code, 3 runs (97 to 98 atoms): 57 to 1,332 s each on 8 vCPUs (AMD EPYC, Intel Xeon).", "r²SCAN+rVV10 points that relax a cluster (first steps chosen on PET-MAD-S v1.6.0, corrected to them), in the DFT code (98 atoms): 116 s on 8 vCPUs (Intel Xeon).", "r²SCAN+rVV10 points that relax a cluster, with the search for lower states (first steps chosen on PET-OMat-S v1.0.0, corrected to them), in the DFT code, 3 runs (97 to 98 atoms): 303 to 1,722 s each on 16 vCPUs (AMD EPYC, Intel Xeon).", "r²SCAN+rVV10 points that relax a cluster, with the search for lower states (first steps chosen on PET-MAD-S v1.6.0, corrected to them), in the DFT code (98 atoms): 543 s on 16 vCPUs (Intel Xeon).", "PBEsol points that relax a cluster, with the search for lower states (first steps chosen on PET-OMat-S v1.0.0, corrected to them), in the DFT code, 3 runs (97 to 98 atoms): 536 to 891 s each on 16 vCPUs (Intel Xeon).", "rev-vdW-DF2 points that relax a cluster, with the search for lower states (first steps chosen on PET-OMat-S v1.0.0, corrected to them), in the DFT code, 3 runs (97 to 98 atoms): 648 to 1,276 s each on 16 vCPUs (AMD EPYC, Intel Xeon).", "HSE06+D3(BJ) single point of a cluster on its slab, with the search for lower states, in the DFT code, 2 runs (98 atoms): 2,375 to 2,503 s each on 32 vCPUs (Intel Xeon).", "r²SCAN+rVV10 single points of a cluster lifted off its slab, with the search for lower states, in the DFT code, 2 runs (2 atoms): 63 to 103 s each on 8 vCPUs (AMD EPYC).", "r²SCAN+rVV10 relaxation of a clean slab (96 atoms): 117 s on 16 vCPUs (AMD EPYC).", "test of whether clusters break a slab's bonds, on the learned potential PET-MAD-S v1.6.0 (100 atoms): 145 s on 4 vCPUs (AMD EPYC).", "test of whether clusters break a slab's bonds, on the learned potential PET-OMat-S v1.0.0 (100 atoms): 186 s on 4 vCPUs (AMD EPYC).", "drawing of a cluster's random starts, 14 runs (97 to 102 atoms): 1 to 3 s each on 4 vCPUs (AMD EPYC).", "PBEsol relaxation of a clean slab, 2 runs (96 atoms): 19 to 77 s each on 16 vCPUs (AMD EPYC).", "rev-vdW-DF2 relaxation of a clean slab, 2 runs (96 atoms): 31 to 127 s each on 16 vCPUs (AMD EPYC).", "HSE06+D3(BJ) single point of a cluster on its slab, with the search for lower states, in the DFT code (97 atoms): 52 s on one H200.", "r²SCAN+rVV10 single point of a clean slab, with the search for lower states, in the DFT code (96 atoms): 79 s on 16 vCPUs (AMD EPYC).", "r²SCAN+rVV10 states of a free atom in the DFT code (1 atoms): 32 s on 8 vCPUs (AMD EPYC).", "r²SCAN+rVV10 relaxation of a bulk metal in the DFT code (1 atoms): 8 s on 8 vCPUs (AMD EPYC).", "r²SCAN+rVV10 single point of a clean slab, for its band edges, in the DFT code (96 atoms): 9 s on one H200.", "PBEsol single point of a clean slab, with the search for lower states, in the DFT code (96 atoms): 59 s on 16 vCPUs (AMD EPYC).", "PBEsol states of a free atom in the DFT code (1 atoms): 14 s on 8 vCPUs (AMD EPYC).", "PBEsol relaxation of a bulk metal in the DFT code (1 atoms): 8 s on 8 vCPUs (AMD EPYC).", "rev-vdW-DF2 single point of a clean slab, with the search for lower states, in the DFT code (96 atoms): 70 s on 16 vCPUs (AMD EPYC).", "rev-vdW-DF2 states of a free atom in the DFT code (1 atoms): 27 s on 8 vCPUs (AMD EPYC).", "rev-vdW-DF2 relaxation of a bulk metal in the DFT code (1 atoms): 9 s on 8 vCPUs (AMD EPYC).", "HSE06+D3(BJ) single point of a clean slab, with the search for lower states, in the DFT code (96 atoms): 40 s on one H100.", "HSE06+D3(BJ) states of a free atom in the DFT code (1 atoms): 36 s on 8 vCPUs (AMD EPYC).", "HSE06+D3(BJ) single point of a clean slab, for its band edges, in the DFT code (96 atoms): 11 s on one H100."]}